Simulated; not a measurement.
{"material": "Pm-3n W(100) on Fm-3m PbSe(100)", "family": "metals on semiconductors and insulators", "design": {"substrate": "PbSe", "film": "W Pm-3n", "fit": 1}, "method": "One abrupt interface between two stoichiometric slabs in vacuum, at 0 K, with the film strained to the substrate. Indices are on the axes of each space group's standard setting. Each crystal was relaxed beforehand in r²SCAN+rVV10 in VASP. The learned potential PET-MAD ranked its faces and endings, and with D3 chose the arrangement, and but for magnetic metals and some other magnets set the film's thinning and inner displacements and each slab's far face, which DFT holds as they are. r²SCAN+rVV10 in our DFT code (PAW, 480 eV, dipole correction) relaxed up to 6 Å on each side of the interface, and the same atoms of each slab alone, for up to three pairs of endings. The values are those of the pair with the highest work of separation less the cost of its two cuts, which is the potential's less what the bare slabs gain in DFT. Band edges are those of the unstrained bulk crystals in HSE06, plus any spin–orbit shift, lined up by the atoms' potentials in each slab's middle, and followed to the interface along any field there. The spin–orbit shifts of PbSe are HSE06's own, on that build. They're how far the whole zone's edges move, against the mean potential, when the coupling is turned on.", "check_against_measurements": {"summary": "The barriers were compared with published measurements on 249 pairs, whatever face was measured and with a pair's two barriers related by its measured gap, and were 0.45 eV off for electrons and 0.53 for holes (root mean square), with the largest misses on wide gaps. Their differences between two substrates under one metal beat predicting none, though for electrons only narrowly without the gaps of over 5 eV, but those between two metals on one substrate didn't: they were 0.44 eV off against 0.38, though 70% of those measured at 0.2 eV or more had the right sign. The works were compared with those of 62 pairs, mostly from liquid drops on ceramics or glass and then raised by 28% (the median by which the solid metals' calculated surface energies exceed their liquids' measured surface tensions), and were 0.76 J/m² too high on average, most of all on nitrides, SiC and diamond, and their differences were worse than predicting none (1.04 against 0.54 J/m²). The dipole is unchecked. Where two metals' barriers were calculated to differ by 0.65 eV or more, the measured difference was typically a third of that, so a ranking of metals is the calculation's, and may not hold in real contacts. The 25 electron barriers that were calculated at 0.6 eV or less, with 1.5 eV or more for holes, were 0.5 eV too low on average. About a fifth of the library was added after this comparison: most of its magnets, ordered alloys and semimetals, every crystal of over 24 atoms, and those with Pr, Nd or a noble gas. Eleven electron barriers with those metals, seven of them Cr's, were then 0.77 eV off, or 0.43 without Cr on BN, which was 2.2 eV too low. Three more were stopped unfinished.", "properties": {"electron barrier": {"bar": "missed, with an error in a change of substrate of 0.63 eV, against a bar of 0.40 and 1.31 for predicting no change", "least_change_taken_as_resolved": "0.65 eV"}, "hole barrier": {"bar": "missed, with an error in a change of substrate of 0.80 eV, against a bar of 0.40 and 1.71 for predicting no change", "least_change_taken_as_resolved": "0.8 eV"}}, "failed": {"a barrier's change between two metals on one substrate": "an error of 0.44 eV, against a bar of 0.40 and 0.38 for predicting no change", "work of separation": "an error in a change of 1.04 J/m², against a bar of 0.45 and 0.54 for predicting no change"}}, "known_limit": "Against measurements of liquid metals on crystals with a gap, this method's works of separation did worse than predicting no change. They are those of ideal, clean faces, and can be many times the measured ones, above all on diamond, SiC and nitrides. Our DFT code often warns that a k-mesh, which is shifted off Γ, lacks the crystal's symmetry. For 107 bulk crystals with that warning, the HSE06 gaps were within 0.1 eV of VASP's. Its effect on the slabs is untested.", "warnings": ["Nothing tests how far the two crystals would react in time, or whether this interface could be grown. Other faces, endings or oxygen contents can give very different values."], "caution": "Some of these results are doubtful; see the notes after them.", "substrate": {"formula": "PbSe", "space_group": "Fm-3m", "lattice_lengths_A": [6.145, 6.145, 6.145], "face": "(100)", "cells_in_the_ending": 1, "outer_planes_before_relaxing": "PbSe, PbSe at 3.1 Å", "on_the_relaxed_bare_face": "each element's outermost atom lies at a depth of 0.0 Å for Se and 0.1 Å for Pb", "hse06_gap_eV": 0.15, "r2scan_rvv10_gap_without_spin_orbit_coupling_eV": 0.57, "spin_orbit_coupling_included": true, "bare_ionisation_energy_eV": 4.52, "bare_electron_affinity_eV": 4.37}, "film": {"formula": "W", "space_group": "Pm-3n", "lattice_lengths_A": [5.037, 5.037, 5.037], "face": "(100)", "cells_in_the_ending": 1, "outer_planes_before_relaxing": "W₃, W at 1.3 Å, W₃ at 2.5 Å", "note": "The lattice lengths are the unstrained crystal's, and the bare levels the strained film's.", "bare_work_function_eV": 5.27}, "fit": "4 cells of W(100) on 5 of PbSe(100), with [001] along [01-3], in 94.4 Å² and 160 atoms; the film is strained by −3.5% and −3.5% in the plane and +2.3% along its normal", "values": {"electron_barrier_eV": null, "hole_barrier_eV": null, "work_of_separation_J_per_m2": 2.18, "shortest_distance_across_A": 2.51, "interface_dipole_eV": null}, "standard_errors": {"electron_barrier_eV": null, "hole_barrier_eV": null, "interface_dipole_eV": null}, "definitions": {"electron_barrier_eV": "The substrate's conduction edge less the Fermi level.", "hole_barrier_eV": "The Fermi level less the substrate's valence edge.", "work_of_separation_J_per_m2": "The energy to part the interface into two relaxed slabs, with the film still strained.", "shortest_distance_across_A": "The shortest distance between an atom of the substrate and one of the film.", "interface_dipole_eV": "How far joining raises the film's levels against the substrate's, from where a common vacuum level puts them.", "standard_errors": "Rough allowances for tied endings, a field in a slab, charge in r²SCAN's bands or a semimetal's gap on the k-mesh. They aren't statistical, and leave out the method's own error."}, "search": ["the learned potential PET-MAD, with D3's dispersion, relaxed 32 placings of 2 pairs of endings, and has a work of separation of 2.32 J/m² for this one", "PbSe ends, before relaxing and in one cell of its face, in PbSe, PbSe at 3.1 Å", "W ends, before relaxing and in one cell of its face, in W₃, W at 1.3 Å, W₃ at 2.5 Å"], "other_endings": null, "bonding": "shortest distance across 2.51 Å (W–Se, the film's atom first); contacts within 1.17 times their covalent radii and 0.7 Å of both atoms' shortest: W–Se 15.9 per nm² at 2.51–2.97 Å, W–Pb 12.7 per nm² at 2.92–3.35 Å", "structure": {"cell_A": [[4.345, 8.69, 0.0], [-8.69, 4.345, 0.0], [0.0, 0.0, 50.4]], "symbols": "Pb Se Pb Se Pb Se Pb Se Pb Se Pb Se Pb Se Pb Se Pb Se Pb Se Pb Se Pb Se Pb Se Pb Se Pb Se Pb Se Pb Se Pb Se Pb Se Pb Se Pb Se Pb Se Pb Se Pb Se Pb Se Pb Se Pb Se Pb Se Pb Se Pb Se Pb Se Pb Se Pb Se Pb Se Pb Se Pb Se Pb Se Pb Se Pb Se Pb Se W W W W W W W W W W W W W W W W W W W W W W W W W W W W W W W W W W W W W W W W W W W W W W W W W W W W W W W W W W W W W W W W W W W W W W W W W W W W W W W W", "substrate_atoms": 80, "positions_from_the_learned_potential_A": [[-2.18, 6.52, 7.53], [-4.35, 4.34, 7.51], [-4.35, 4.34, 10.41], [-2.18, 6.51, 10.42], [-2.17, 6.52, 13.62], [-4.35, 4.35, 13.62], [-4.35, 4.35, 16.69], [-2.17, 6.52, 16.69], [-2.17, 6.52, 19.76], [-4.35, 4.35, 19.76], [-4.35, 4.35, 22.84], [-2.17, 6.52, 22.84], [-2.18, 6.49, 25.83], [-4.36, 4.35, 25.85], [-2.28, 11.09, 29.18], [-4.81, 6.54, 30.05], [-2.18, 10.86, 7.53], [-4.35, 8.68, 7.51], [-4.35, 8.69, 10.41], [-2.18, 10.86, 10.42], [-2.17, 10.86, 13.62], [-4.35, 8.69, 13.62], [-4.35, 8.69, 16.69], [-2.17, 10.86, 16.69], [-2.17, 10.86, 19.76], [-4.35, 8.69, 19.76], [-4.35, 8.69, 22.84], [-2.17, 10.86, 22.84], [-2.15, 10.89, 25.83], [-4.34, 8.67, 25.79], [1.7, 3.88, 28.74], [-4.94, 10.33, 29.13], [-6.52, 6.52, 7.53], [-4.35, 13.03, 7.51], [4.34, 8.69, 10.41], [-6.52, 6.51, 10.42], [-6.52, 6.52, 13.62], [0.0, 0.0, 13.62], [0.0, 0.0, 16.69], [-6.52, 6.52, 16.69], [-6.52, 6.52, 19.76], [0.0, 0.0, 19.76], [0.0, 0.0, 22.84], [-6.52, 6.52, 22.84], [-6.46, 6.5, 25.81], [4.33, 8.68, 25.79], [2.31, 9.55, 28.88], [-7.9, 5.39, 29.37], [2.17, 6.52, 7.53], [-0.0, 4.34, 7.51], [-0.0, 4.34, 10.41], [2.17, 6.51, 10.42], [2.17, 6.52, 13.62], [0.0, 4.35, 13.62], [0.0, 4.35, 16.69], [2.17, 6.52, 16.69], [2.17, 6.52, 19.76], [0.0, 4.35, 19.76], [0.0, 4.35, 22.84], [2.17, 6.52, 22.84], [2.21, 6.53, 25.79], [-0.03, 4.35, 25.82], [-1.26, 4.75, 29.54], [0.86, 7.15, 29.1], [-2.18, 2.17, 7.53], [-0.0, 8.68, 7.51], [-0.0, 8.69, 10.41], [-2.18, 2.17, 10.42], [-2.17, 2.17, 13.62], [0.0, 8.69, 13.62], [0.0, 8.69, 16.69], [-2.17, 2.17, 16.69], [-2.17, 2.17, 19.76], [0.0, 8.69, 19.76], [0.0, 8.69, 22.84], [-2.17, 2.17, 22.84], [-2.17, 2.16, 25.81], [-0.02, 8.71, 25.77], [-1.98, 7.95, 28.88], [-3.79, 3.2, 29.46], [-3.4, 11.23, 42.89], [-4.48, 9.06, 41.87], [-1.77, 9.05, 41.62], [-5.02, 2.55, 41.62], [-3.4, 11.23, 40.44], [-1.23, 10.15, 39.13], [-3.41, 8.52, 39.16], [-1.22, 7.43, 39.16], [-3.4, 11.23, 37.85], [-4.49, 9.06, 36.58], [-1.77, 9.06, 36.58], [-5.03, 2.54, 36.58], [-3.42, 11.24, 35.25], [-1.24, 10.14, 34.09], [-3.42, 8.51, 34.02], [-1.23, 7.43, 34.06], [-3.44, 11.22, 32.56], [-4.54, 9.03, 31.28], [-1.83, 9.08, 31.65], [-0.7, 11.21, 31.66], [-5.58, 6.89, 42.89], [-6.66, 4.71, 41.87], [-3.95, 4.71, 41.62], [-2.85, 6.89, 41.62], [-5.57, 6.89, 40.44], [-3.4, 5.8, 39.13], [-5.58, 4.17, 39.16], [-3.39, 3.08, 39.16], [-5.57, 6.89, 37.85], [-6.66, 4.71, 36.58], [-3.94, 4.71, 36.58], [-2.86, 6.89, 36.58], [-5.58, 6.89, 35.27], [-3.41, 5.8, 34.07], [-5.57, 4.16, 34.04], [-3.39, 3.07, 34.05], [-5.6, 6.89, 32.58], [-6.65, 4.7, 31.42], [-3.91, 4.69, 31.62], [-2.81, 6.86, 31.65], [0.94, 9.06, 42.89], [-0.14, 6.89, 41.87], [2.57, 6.88, 41.62], [-0.68, 0.37, 41.62], [0.95, 9.06, 40.44], [3.12, 7.97, 39.13], [0.94, 6.35, 39.16], [-5.56, 9.6, 39.16], [0.95, 9.06, 37.85], [-0.14, 6.89, 36.58], [2.58, 6.89, 36.58], [-0.69, 0.37, 36.58], [0.96, 9.05, 35.27], [3.11, 7.95, 33.99], [0.94, 6.35, 34.02], [-5.57, 9.6, 33.96], [0.93, 9.04, 32.63], [-0.17, 6.98, 31.39], [2.56, 6.9, 31.29], [-0.71, 0.37, 31.59], [-1.23, 4.71, 42.89], [-2.31, 2.54, 41.87], [0.4, 2.53, 41.62], [1.49, 4.72, 41.62], [-1.23, 4.71, 40.44], [0.95, 3.63, 39.13], [-1.23, 2.0, 39.16], [-7.73, 5.25, 39.16], [-1.23, 4.71, 37.85], [-2.31, 2.54, 36.58], [0.4, 2.54, 36.58], [1.49, 4.71, 36.58], [-1.22, 4.71, 35.29], [0.94, 3.61, 34.04], [-1.22, 1.98, 34.02], [-7.73, 5.25, 33.99], [-1.24, 4.72, 32.66], [-2.32, 2.49, 31.44], [0.35, 2.6, 31.51], [1.43, 4.75, 31.69]], "relaxed_positions_A": [[-2.18, 6.52, 7.53], [-4.35, 4.34, 7.51], [-4.35, 4.34, 10.41], [-2.18, 6.51, 10.42], [-2.17, 6.52, 13.62], [-4.35, 4.35, 13.62], [-4.35, 4.35, 16.69], [-2.17, 6.52, 16.69], [-2.17, 6.52, 19.76], [-4.35, 4.35, 19.76], [-4.35, 4.35, 22.84], [-2.17, 6.52, 22.84], [-2.19, 6.47, 25.79], [-4.36, 4.35, 25.85], [-2.22, 11.05, 29.23], [-4.82, 6.56, 30.11], [-2.18, 10.86, 7.53], [-4.35, 8.68, 7.51], [-4.35, 8.69, 10.41], [-2.18, 10.86, 10.42], [-2.17, 10.86, 13.62], [-4.35, 8.69, 13.62], [-4.35, 8.69, 16.69], [-2.17, 10.86, 16.69], [-2.17, 10.86, 19.76], [-4.35, 8.69, 19.76], [-4.35, 8.69, 22.84], [-2.17, 10.86, 22.84], [-2.19, 10.84, 25.79], [-4.35, 8.67, 25.82], [1.74, 3.98, 28.79], [-4.94, 10.37, 29.2], [-6.52, 6.52, 7.53], [-4.35, 13.03, 7.51], [4.34, 8.69, 10.41], [-6.52, 6.51, 10.42], [-6.52, 6.52, 13.62], [0.0, 0.0, 13.62], [0.0, 0.0, 16.69], [-6.52, 6.52, 16.69], [-6.52, 6.52, 19.76], [0.0, 0.0, 19.76], [0.0, 0.0, 22.84], [-6.52, 6.52, 22.84], [-6.49, 6.45, 25.77], [4.33, 8.68, 25.81], [2.38, 9.62, 28.86], [-7.84, 5.43, 29.43], [2.17, 6.52, 7.53], [-0.0, 4.34, 7.51], [-0.0, 4.34, 10.41], [2.17, 6.51, 10.42], [2.17, 6.52, 13.62], [0.0, 4.35, 13.62], [0.0, 4.35, 16.69], [2.17, 6.52, 16.69], [2.17, 6.52, 19.76], [0.0, 4.35, 19.76], [0.0, 4.35, 22.84], [2.17, 6.52, 22.84], [2.19, 6.53, 25.78], [-0.0, 4.35, 25.83], [-1.21, 4.73, 29.68], [0.87, 7.25, 29.13], [-2.18, 2.17, 7.53], [-0.0, 8.68, 7.51], [-0.0, 8.69, 10.41], [-2.18, 2.17, 10.42], [-2.17, 2.17, 13.62], [0.0, 8.69, 13.62], [0.0, 8.69, 16.69], [-2.17, 2.17, 16.69], [-2.17, 2.17, 19.76], [0.0, 8.69, 19.76], [0.0, 8.69, 22.84], [-2.17, 2.17, 22.84], [-2.19, 2.19, 25.76], [-0.01, 8.71, 25.79], [-1.98, 7.93, 28.89], [-3.77, 3.19, 29.5], [-3.41, 11.24, 42.97], [-4.49, 9.07, 41.95], [-1.77, 9.06, 41.7], [-5.03, 2.55, 41.69], [-3.4, 11.24, 40.52], [-1.23, 10.15, 39.21], [-3.41, 8.53, 39.24], [-1.22, 7.43, 39.24], [-3.4, 11.24, 37.93], [-4.49, 9.07, 36.66], [-1.77, 9.07, 36.66], [-5.03, 2.55, 36.66], [-3.41, 11.25, 35.32], [-1.25, 10.16, 34.16], [-3.42, 8.52, 34.1], [-1.23, 7.43, 34.13], [-3.47, 11.23, 32.63], [-4.55, 9.06, 31.36], [-1.83, 9.1, 31.74], [-0.72, 11.24, 31.72], [-5.58, 6.89, 42.97], [-6.66, 4.72, 41.95], [-3.95, 4.71, 41.7], [-2.85, 6.9, 41.69], [-5.57, 6.89, 40.52], [-3.4, 5.81, 39.21], [-5.58, 4.18, 39.24], [-3.39, 3.09, 39.24], [-5.57, 6.89, 37.93], [-6.66, 4.72, 36.66], [-3.94, 4.72, 36.66], [-2.86, 6.89, 36.66], [-5.58, 6.9, 35.33], [-3.42, 5.8, 34.13], [-5.58, 4.18, 34.11], [-3.39, 3.08, 34.13], [-5.6, 6.92, 32.65], [-6.65, 4.7, 31.52], [-3.91, 4.69, 31.67], [-2.81, 6.89, 31.69], [0.94, 9.07, 42.97], [-0.14, 6.89, 41.95], [2.57, 6.89, 41.7], [-0.68, 0.38, 41.69], [0.95, 9.07, 40.52], [3.12, 7.98, 39.21], [0.94, 6.35, 39.24], [-5.56, 9.61, 39.24], [0.94, 9.07, 37.93], [-0.14, 6.89, 36.66], [2.57, 6.89, 36.66], [-0.69, 0.38, 36.66], [0.96, 9.06, 35.34], [3.11, 7.96, 34.06], [0.93, 6.37, 34.09], [-5.57, 9.61, 34.04], [0.93, 9.05, 32.71], [-0.16, 7.01, 31.45], [2.54, 6.92, 31.35], [-0.73, 0.39, 31.61], [-1.23, 4.72, 42.97], [-2.31, 2.55, 41.95], [0.4, 2.54, 41.7], [1.49, 4.73, 41.69], [-1.23, 4.72, 40.52], [0.94, 3.64, 39.21], [-1.23, 2.01, 39.24], [-7.74, 5.26, 39.24], [-1.23, 4.72, 37.93], [-2.31, 2.55, 36.66], [0.4, 2.55, 36.66], [1.49, 4.72, 36.66], [-1.23, 4.72, 35.36], [0.94, 3.63, 34.12], [-1.23, 2.0, 34.07], [-7.73, 5.25, 34.05], [-1.24, 4.74, 32.74], [-2.31, 2.5, 31.52], [0.37, 2.61, 31.57], [1.4, 4.77, 31.79]], "largest_force_eV_per_A": 0.014}, "notes_on_the_results": {"warnings": ["Spin–orbit coupling may close or invert PbSe's gap, so its edges may be out by a few tenths of an eV.", "The joined cell has rearranged, moving an atom of Pb in PbSe by 3.0 Å, and another search could end elsewhere.", "The crystals have begun to react or mix, and the values include that. These atoms have lost at least half of their shortest bonds to their own crystal, and are bonded to the other: 1 Se of PbSe (from Pb to W) and 1 Pb of PbSe (from Se to W).", "The comparison with measurements had no search of the whole zone, and took every spin–orbit shift from r²SCAN, so it doesn't test how the edges of PbSe are found here."], "why_null": "Values of electron_barrier_eV, hole_barrier_eV, interface_dipole_eV and other_endings that aren't known to be sound are left out."}, "run_times": ["structure search with the learned potential PET-MAD and D3 (160 atoms): 404 s on 16 vCPUs (AMD EPYC).", "r²SCAN+rVV10 potentials and edges of a bulk crystal in our DFT code (2 atoms): 4 s on 16 vCPUs (AMD EPYC).", "HSE06 band edges of a bulk crystal in our DFT code (2 atoms): 6 s on 16 vCPUs (AMD EPYC).", "r²SCAN+rVV10 relaxation of a slab in our DFT code, 5 runs (80 to 160 atoms): 41 to 1,436 s each on 16 vCPUs (AMD EPYC, Intel Xeon).", "r²SCAN+rVV10 single point of a slab in our DFT code, 2 runs (160 atoms): 293 to 306 s each on 60 vCPUs (AMD EPYC).", "r²SCAN+rVV10 single point of a slab in our DFT code, 3 runs (80 atoms): 42 to 70 s each on 16 vCPUs (AMD EPYC).", "HSE06 band edges of PbSe, at listed points and over the zone, in our DFT code (2 atoms): 9 s on 16 vCPUs (Intel Xeon).", "HSE06 band edges of PbSe over the zone, without and with spin–orbit coupling, each started from r²SCAN, in our DFT code (2 atoms): 41 s on 16 vCPUs (Intel Xeon)."]}